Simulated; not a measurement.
{"formula": "CeCu6O8Br", "space_group": "Fm-3m", "property": "band gap", "method": {"name": "HSE06, without phonons or spin–orbit coupling", "program": "dft", "known_error": "In our tests HSE06 and r²SCAN disagreed on which magnets are half-metals, as on Co₂MnSi and Co₂FeSi, and we have no test of one spin's gap against measurement."}, "notes": ["HSE06 exaggerates a metal's splitting of the spins, and can make a half-metal of one that really has no such gap, or no moments.", "The calculation keeps the crystal's symmetry, so it could miss a gap that needs orbitals or charges to order, or atoms to pair.", "The remaining notes are on the crystal's structure and ground state.", "r²SCAN leaves the 4f electron of trivalent Ce at the Fermi level, which can make an insulator a metal. A partly filled 4f shell has several states in r²SCAN, and a calculation can end in one that is up to 0.1 eV per atom above the lowest.", "Without a U, r²SCAN can turn an insulating oxide or halide with moments into a metal.", "r²SCAN can give a metal moments that are too large, or that the real one lacks, and can choose the wrong order."], "structure": {"cell": {"a": 9.283}, "sites": [["Ce", "4a", 0, 0, 0], ["Cu", "24d", 0, 0.25, 0.25], ["O", "32f", 0.1448, 0.1448, 0.1448], ["Br", "4b", 0.5, 0.5, 0.5]], "relaxed_in": "r²SCAN", "starting_structure": "a guess, made by putting other elements into another crystal's structure, and relaxing or resizing it with learned potentials"}, "values": {"band_gap_eV": 0.0, "gap_of_one_spin_eV": 2.71, "sizes_of_the_largest_moments_within_atomic_spheres_μB": {"Cu": 0.71}}, "ground_state": {"method": "r²SCAN", "program": "dft", "energy_above_hull_meV_per_atom": 0, "band_gap_eV": 0.0, "magnetic_order": "ferrimagnetic"}, "notes_on_the_results": {"notes": ["The valence and conduction bands overlap, by at least 0.08 eV.", "It is a half-metal in HSE06: the minority spin has a gap of 2.71 eV, with the Fermi level about 0.4 eV above the gap's lower edge.", "In r²SCAN it is a half-metal too."]}, "run_times": {"this_property": ["HSE06 single point with band energies, 2 runs (16 atoms, 75 k-points, bands at 8 k-points, spin-polarised): 4.2 to 8.1 min each on 16 vCPUs.", "PBEsol+U single point, 2 runs (16 atoms, 16 k-points, spin-polarised): 14 to 17 s each on 4 vCPUs (Intel Xeon).", "PBEsol+U search for the lowest filling of the orbitals (16 atoms, 16 k-points, spin-polarised, light settings): 14 s on 4 vCPUs (Intel Xeon).", "Together these used 3.3 vCPU-hours."]}}